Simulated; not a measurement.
{"subject": "Diffusion of Pd along the coincidence interface of Cu(111) with Ru(0001)", "series": ["Solutes and the host's own atoms diffusing along the coincidence interface of Cu(111) with Ru(0001), in which the moving element changes", "Diffusion of Pd along interfaces of Cu (fcc), in which the liner or cap changes"], "method": "Plane-wave PAW r²SCAN, at a cutoff of 450 eV, with no spin–orbit coupling, zero-point energy, tunnelling or entropy. The periodic cell has 417 sites and one defect, 15.8 Å from its images. Its size is fixed, as are the atoms at its second interface, 14.7 Å away through the Cu and 8.7 Å on the other side. The perfect crystal's cell has 108 sites, and meshes that are about as dense. A learned potential proposed the defect's forms and the hops between them, some of several atoms at once, from 4.5 Å into the Cu, where heights are negative, to 1.0 Å beyond the interface. The guest wasn't tried on the sites of the Ru or inside that, where it may lie lower. An optimiser of ours then relaxed on r²SCAN's forces the forms that might be lowest, and the forms and saddles of the lowest routes, aiming at 0.03 eV/Å, on 2 k-points and with a Gaussian smearing of 0.25 eV. Those runs had no spin. It passed by those of the host's hops that the potential, corrected by the case's DFT results, put about 0.3 eV or more under their route's top. Hops in which atoms pass from site to site in a ring round the cell were left out. Each relaxed hop was traced from end to end, in steps that move no atom by more than about 1 Å, so a short one may have no points but its ends and its top. No frequencies were calculated. Each energy is a single point on 12 k-points, with a search for lower electronic states, extrapolated from a smearing of 0.15 eV. There the program solves a few k-points and interpolates to the rest, and the search's trials take a coarser mesh. The other methods are such single points on r²SCAN's deciding structures, on 12 k-points, scaled to their own volume of Cu: PBEsol (360 eV, lengths × 0.9964) and RPBE (360 eV, lengths × 1.0269). Lengths, charges and moments are r²SCAN's. A route is a chain of hops that carries Pd on without end, at least partly along the named direction, and its migration barrier is its highest point over that defect's lowest form. A guest and its vacancy or extra atom travel together, within about half the cell's width, so routes on which they part are left out. Each activation energy counts from the lowest state in its own cell, so where the interface binds the mover it can have a higher one than the crystal and still carry more. An activation energy adds the cost of forming that defect from the lowest state of Pd in the same cell, with the host's atoms taken from or given to the perfect crystal.", "known_errors": "In random cases without a gap, a second search, twice as hard and on another potential, changed the easiest direction's value by 0.03 eV on average (2% of the mean value), and by over 0.1 eV in 4 of 32, and the other direction's by 0.02 eV on average (1% of the mean value), and by over 0.1 eV in 3 of 32. In tests, mostly of metals' grain boundaries, a new search in a cell of about twice the area changed the easiest direction's value by 0.15 eV on average (8% of the mean value), and by over 0.1 eV in 7 of 12, and the other direction's by 0.13 eV on average (6% of the mean value), and by over 0.1 eV in 3 of 11. One ordered boundary or interface at 0 K isn't a real one, which is more disordered and has many routes.", "lab_check": "This sort missed its lab check, of activation energies along wires' interfaces. Differences between liners or caps were off by 0.39 eV, or 128% of their measured size. Real liners and caps are often amorphous, and ours are crystals.", "clean_interface": {"method": "r²SCAN", "surface_cells_of_wire_and_partner": [13, 12], "angle_between_their_shortest_lattice_vectors_deg": 16.1, "wire_strain_percent": 0, "partner_principal_strains_percent": [-2.7, -2.7], "wire_thickness_A": 14.7, "partner_thickness_A": 8.7, "wire_atoms_in_a_full_layer": 13, "wire_atoms_added_at_the_interface": 0, "wires_outer_layers": [{"atoms": 13, "spacing_from_the_partners_first_layer_A": 2.29}], "pairs_across_the_interface": {"Cu-Ru": {"shortest_A": 2.47, "within_3.34_A": {"pairs_per_nm2": 58.4, "mean_A": 2.85}}}, "work_of_separation_J_m2": 3.27, "work_of_parting_one_layer_within_the_wire_J_m2": 3.22, "found_by": "learned potentials' searches over translations and the number of the wire's atoms, with the lowest forms relaxed in r²SCAN. The orientation and termination were chosen, and the interface was kept sharp."}, "doubts": ["This cell has three times the area of our usual one for this interface, in which a defect can join its own image, so other movers' values in that one aren't strictly comparable."], "in_the_perfect_crystal": [{"defect": "Pd on a site", "searched": {"PET-MAD": {"starts": 5, "forms": 1}, "r²SCAN": {"forms": 1}}, "forms": [{"form": "A", "Pd": {"neighbours_A": {"Cu": [2.57, 2.57, 2.57, 2.57, 2.57, 2.57, 2.57, 2.57, 2.57, 2.57, 2.57, 2.58]}, "next_atom_beyond_those_A": 3.57, "Voronoi_volume_A3": 12.0, "from_the_nearest_Cu_site_A": 0.0, "Bader_charge_e": -0.41}, "over_the_lowest_form_eV": {"r²SCAN": 0.0}}], "lowest_form_over_the_lowest_state_of_Pd_here_eV": {"r²SCAN": 0.0, "PBEsol": 0.0, "RPBE": 0.0}}, {"defect": "Pd in place of Cu, with one Cu vacancy", "searched": {"PET-MAD": {"starts": 20, "forms": 6, "paths": 8}, "r²SCAN": {"forms": 6, "paths": 2}}, "forms": [{"form": "A", "Pd": {"neighbours_A": {"Cu": [2.53, 2.53, 2.54, 2.54, 2.56, 2.57, 2.6, 2.6, 2.6, 2.6, 2.62]}, "next_atom_beyond_those_A": 3.48, "Voronoi_volume_A3": 13.0, "from_the_nearest_Cu_site_A": 0.09, "Bader_charge_e": -0.39}, "emptiest_Cu_site_before_it_was_emptied": {"neighbours_A": {"Cu": [2.53, 2.53, 2.53, 2.53, 2.53, 2.53, 2.53, 2.53, 2.53, 2.53, 2.53, 2.53]}, "next_atom_beyond_those_A": 3.58, "Voronoi_volume_A3": 11.4}, "nearest_atom_to_that_site_now_A": 2.44, "Pd_to_that_A": 2.44, "over_the_lowest_form_eV": {"r²SCAN": 0.0}}, {"form": "B", "Pd": {"neighbours_A": {"Cu": [2.57, 2.57, 2.57, 2.57, 2.57, 2.57, 2.57, 2.58, 2.58, 2.58, 2.58, 2.58]}, "next_atom_beyond_those_A": 3.57, "Voronoi_volume_A3": 12.1, "from_the_nearest_Cu_site_A": 0.01, "Bader_charge_e": -0.41}, "emptiest_Cu_site_before_it_was_emptied": {"neighbours_A": {"Cu": [2.53, 2.53, 2.53, 2.53, 2.53, 2.53, 2.53, 2.53, 2.53, 2.53, 2.53, 2.53]}, "next_atom_beyond_those_A": 3.58, "Voronoi_volume_A3": 11.4}, "nearest_atom_to_that_site_now_A": 2.48, "Pd_to_that_A": 6.68, "over_the_lowest_form_eV": {"r²SCAN": 0.02}}, {"form": "C", "Pd": {"neighbours_A": {"Cu": [2.56, 2.56, 2.56, 2.56, 2.57, 2.57, 2.57, 2.57, 2.57, 2.57, 2.57, 2.57]}, "next_atom_beyond_those_A": 3.57, "Voronoi_volume_A3": 12.0, "from_the_nearest_Cu_site_A": 0.01, "Bader_charge_e": -0.43}, "emptiest_Cu_site_before_it_was_emptied": {"neighbours_A": {"Cu": [2.53, 2.53, 2.53, 2.53, 2.53, 2.53, 2.53, 2.53, 2.53, 2.53, 2.53, 2.53]}, "next_atom_beyond_those_A": 3.58, "Voronoi_volume_A3": 11.4}, "nearest_atom_to_that_site_now_A": 2.5, "Pd_to_that_A": 3.57, "over_the_lowest_form_eV": {"r²SCAN": 0.04}}], "lowest_form_over_the_lowest_state_of_Pd_here_eV": {"r²SCAN": 1.12, "PBEsol": 1.23, "RPBE": 0.98}, "main_hops": [{"hop": 1, "between_forms": ["A", "A"], "atoms_that_move_A": [["Pd", 2.36]], "Pd_at_the_top": {"neighbours_A": {"Cu": [2.42, 2.42, 2.42, 2.42, 2.74, 2.74, 2.74, 2.74]}, "next_atom_beyond_those_A": 3.29, "Voronoi_volume_A3": 15.0, "Bader_charge_e": -0.29}, "top_over_its_two_ends_eV": {"r²SCAN": [0.95, 0.95]}, "top_over_the_lowest_form_eV": {"r²SCAN": 0.95}}], "lowest_route_in_any_direction": {"hops_in_a_repeat": 5, "repeat_A": 2.53, "highest_hop": 1, "migration_barrier_eV": {"r²SCAN": 0.95, "PBEsol": 0.98, "RPBE": 0.84}}}, {"defect": "Pd as an interstitial, or on a site beside an interstitial Cu atom", "not_calculated": "The learned potential put this defect's forms, and any routes that it found, over 1 eV above another's."}], "at_the_interface": [{"defect": "Pd on a site", "searched": {"PET-MAD": {"starts": 26, "forms": 10}, "r²SCAN": {"forms": 10}}, "forms": [{"form": "A", "Pd": {"height_A": -3.18, "neighbours_A": {"Cu": [2.55, 2.56, 2.56, 2.57, 2.58, 2.58, 2.58, 2.58, 2.59, 2.59, 2.6, 2.61]}, "next_atom_beyond_those_A": 3.44, "Voronoi_volume_A3": 12.1, "from_the_nearest_Cu_site_A": 0.01, "Bader_charge_e": -0.41}, "over_the_lowest_form_eV": {"r²SCAN": 0.0}}, {"form": "B", "Pd": {"height_A": -3.2, "neighbours_A": {"Cu": [2.55, 2.56, 2.56, 2.56, 2.57, 2.57, 2.57, 2.57, 2.58, 2.58, 2.59, 2.62]}, "next_atom_beyond_those_A": 3.5, "Voronoi_volume_A3": 12.1, "from_the_nearest_Cu_site_A": 0.01, "Bader_charge_e": -0.42}, "over_the_lowest_form_eV": {"r²SCAN": 0.02}}, {"form": "C", "Pd": {"height_A": -3.29, "neighbours_A": {"Cu": [2.54, 2.54, 2.54, 2.56, 2.56, 2.56, 2.57, 2.57, 2.57, 2.6, 2.6, 2.6]}, "next_atom_beyond_those_A": 3.52, "Voronoi_volume_A3": 12.0, "from_the_nearest_Cu_site_A": 0.02, "Bader_charge_e": -0.41}, "over_the_lowest_form_eV": {"r²SCAN": 0.05}}], "lowest_form_over_the_lowest_state_of_Pd_here_eV": {"r²SCAN": 0.0, "PBEsol": 0.0, "RPBE": 0.0}}, {"defect": "Pd in place of Cu, with one Cu vacancy", "searched": {"PET-MAD": {"starts": 280, "forms": 256, "paths": 245}, "r²SCAN": {"forms": 31, "paths": 10, "further_tops_looked_at": 3}}, "forms": [{"form": "A", "Pd": {"height_A": -3.15, "neighbours_A": {"Cu": [2.56, 2.56, 2.57, 2.57, 2.58, 2.58, 2.58, 2.58, 2.59, 2.6, 2.61, 2.61]}, "next_atom_beyond_those_A": 3.47, "Voronoi_volume_A3": 12.2, "from_the_nearest_Cu_site_A": 0.15, "Bader_charge_e": -0.4}, "emptiest_Cu_site_before_it_was_emptied": {"height_A": -1.24, "neighbours_A": {"Cu": [2.44, 2.46, 2.49, 2.51, 2.51, 2.51, 2.53, 2.59, 2.6], "Ru": [2.47]}, "next_atom_beyond_those_A": 3.17, "Voronoi_volume_A3": 12.2}, "nearest_atom_to_that_site_now_A": 2.19, "Pd_to_that_A": 4.09, "over_the_lowest_form_eV": {"r²SCAN": 0.0}}, {"form": "B", "Pd": {"height_A": -3.18, "neighbours_A": {"Cu": [2.53, 2.56, 2.56, 2.57, 2.57, 2.58, 2.59, 2.59, 2.59, 2.6, 2.62, 2.64]}, "next_atom_beyond_those_A": 3.35, "Voronoi_volume_A3": 12.2, "from_the_nearest_Cu_site_A": 0.09, "Bader_charge_e": -0.4}, "emptiest_Cu_site_before_it_was_emptied": {"height_A": -1.24, "neighbours_A": {"Cu": [2.44, 2.46, 2.49, 2.51, 2.51, 2.51, 2.53, 2.59, 2.6], "Ru": [2.47]}, "next_atom_beyond_those_A": 3.17, "Voronoi_volume_A3": 12.2}, "nearest_atom_to_that_site_now_A": 2.23, "Pd_to_that_A": 4.34, "over_the_lowest_form_eV": {"r²SCAN": 0.0}}, {"form": "C", "Pd": {"height_A": -1.2, "neighbours_A": {"Cu": [2.51, 2.52, 2.53, 2.54, 2.59, 2.6, 2.62, 2.7], "Ru": [2.51]}, "next_atom_beyond_those_A": 3.12, "Voronoi_volume_A3": 14.1, "from_the_nearest_Cu_site_A": 0.19, "Bader_charge_e": -0.33}, "emptiest_Cu_site_before_it_was_emptied": {"height_A": -1.24, "neighbours_A": {"Cu": [2.44, 2.46, 2.49, 2.51, 2.51, 2.51, 2.53, 2.59, 2.6], "Ru": [2.47]}, "next_atom_beyond_those_A": 3.17, "Voronoi_volume_A3": 12.2}, "nearest_atom_to_that_site_now_A": 2.31, "Pd_to_that_A": 2.38, "over_the_lowest_form_eV": {"r²SCAN": 0.05}}, {"form": "D", "Pd": {"height_A": -1.11, "neighbours_A": {"Cu": [2.52, 2.56, 2.56, 2.57, 2.58, 2.6, 2.63, 2.73], "Ru": [2.67, 2.7, 2.81]}, "next_atom_beyond_those_A": 3.45, "Voronoi_volume_A3": 14.0, "from_the_nearest_Cu_site_A": 0.18, "Bader_charge_e": -0.36}, "emptiest_Cu_site_before_it_was_emptied": {"height_A": -1.15, "neighbours_A": {"Cu": [2.44, 2.46, 2.47, 2.48, 2.52, 2.6, 2.6, 2.61, 2.63], "Ru": [2.51, 2.84, 3.04]}, "next_atom_beyond_those_A": 3.45, "Voronoi_volume_A3": 12.2}, "nearest_atom_to_that_site_now_A": 2.26, "Pd_to_that_A": 2.3, "over_the_lowest_form_eV": {"r²SCAN": 0.28}}, {"form": "E", "Pd": {"height_A": -1.12, "neighbours_A": {"Cu": [2.51, 2.51, 2.54, 2.56, 2.57, 2.58, 2.62, 2.63], "Ru": [2.7, 2.71, 2.73]}, "next_atom_beyond_those_A": 3.6, "Voronoi_volume_A3": 13.3, "from_the_nearest_Cu_site_A": 0.04, "Bader_charge_e": -0.39}, "emptiest_Cu_site_before_it_was_emptied": {"height_A": -1.12, "neighbours_A": {"Cu": [2.41, 2.44, 2.5, 2.53, 2.55, 2.57, 2.59, 2.6, 2.63], "Ru": [2.56, 2.68]}, "next_atom_beyond_those_A": 3.18, "Voronoi_volume_A3": 12.2}, "nearest_atom_to_that_site_now_A": 2.26, "Pd_to_that_A": 2.58, "over_the_lowest_form_eV": {"r²SCAN": 0.46}}, {"form": "F", "Pd": {"height_A": -1.15, "neighbours_A": {"Cu": [2.48, 2.49, 2.58, 2.59, 2.65, 2.71, 2.71, 2.75], "Ru": [2.58, 2.78]}, "next_atom_beyond_those_A": 3.17, "Voronoi_volume_A3": 14.6, "from_the_nearest_Cu_site_A": 0.34, "Bader_charge_e": -0.33}, "emptiest_Cu_site_before_it_was_emptied": {"height_A": -1.08, "neighbours_A": {"Cu": [2.47, 2.47, 2.47, 2.55, 2.55, 2.55, 2.6, 2.6, 2.6], "Ru": [2.68, 2.68, 2.68]}, "next_atom_beyond_those_A": 3.63, "Voronoi_volume_A3": 12.0}, "nearest_atom_to_that_site_now_A": 2.16, "Pd_to_that_A": 2.16, "over_the_lowest_form_eV": {"r²SCAN": 0.48}}, {"form": "G", "Pd": {"height_A": -1.12, "neighbours_A": {"Cu": [2.53, 2.53, 2.55, 2.57, 2.58, 2.58, 2.62, 2.64, 2.64], "Ru": [2.7, 2.71, 2.77]}, "next_atom_beyond_those_A": 3.6, "Voronoi_volume_A3": 12.6, "from_the_nearest_Cu_site_A": 0.1, "Bader_charge_e": -0.39}, "emptiest_Cu_site_before_it_was_emptied": {"height_A": -1.1, "neighbours_A": {"Cu": [2.41, 2.49, 2.53, 2.54, 2.57, 2.57, 2.57, 2.58, 2.61], "Ru": [2.56, 2.76, 2.87]}, "next_atom_beyond_those_A": 3.53, "Voronoi_volume_A3": 12.2}, "nearest_atom_to_that_site_now_A": 2.15, "Pd_to_that_A": 4.22, "over_the_lowest_form_eV": {"r²SCAN": 0.49}}], "lowest_form_over_the_lowest_state_of_Pd_here_eV": {"r²SCAN": 0.82, "PBEsol": 0.92, "RPBE": 0.78}, "main_hops": [{"hop": 1, "between_forms": ["F", "one that isn't listed"], "atoms_that_move_A": [["Cu", 2.17]], "Cu_at_the_top": {"height_A": -1.04, "neighbours_A": {"Cu": [2.36, 2.37, 2.4, 2.78, 2.82], "Ru": [2.54, 2.7, 2.75]}, "next_atom_beyond_those_A": 3.08, "Voronoi_volume_A3": 14.8, "Bader_charge_e": 0.09}, "top_over_the_lowest_form_eV": {"r²SCAN": 0.79}}, {"hop": 2, "between_forms": ["E", "G"], "atoms_that_move_A": [["Cu", 2.0]], "Cu_at_the_top": {"height_A": -1.07, "neighbours_A": {"Cu": [2.36, 2.39, 2.46, 2.72, 2.75], "Ru": [2.58, 2.6]}, "next_atom_beyond_those_A": 3.0, "Voronoi_volume_A3": 15.3, "Bader_charge_e": 0.1}, "top_over_its_two_ends_eV": {"r²SCAN": [0.38, 0.34]}, "top_over_the_lowest_form_eV": {"r²SCAN": 0.84}}, {"hop": 3, "between_forms": ["one that isn't listed", "one that isn't listed"], "atoms_that_move_A": [["Cu", 2.6]], "Cu_at_the_top": {"height_A": -1.09, "neighbours_A": {"Cu": [2.31, 2.33, 2.35, 2.73, 2.75, 2.87], "Ru": [2.51, 2.67]}, "next_atom_beyond_those_A": 3.07, "Voronoi_volume_A3": 14.5, "Bader_charge_e": 0.08}, "top_over_the_lowest_form_eV": {"r²SCAN": 0.84}}, {"hop": 4, "between_forms": ["F", "D"], "atoms_that_move_A": [["Pd", 1.99]], "Pd_at_the_top": {"height_A": -1.11, "neighbours_A": {"Cu": [2.42, 2.45, 2.49, 2.79, 2.79, 2.88, 2.98], "Ru": [2.65, 2.73, 2.77]}, "next_atom_beyond_those_A": 3.16, "Voronoi_volume_A3": 14.9, "Bader_charge_e": -0.29}, "top_over_its_two_ends_eV": {"r²SCAN": [0.37, 0.57]}, "top_over_the_lowest_form_eV": {"r²SCAN": 0.84}}], "lowest_route_along_[-101]": {"hops_in_a_repeat": 21, "repeat_A": {"[-101]": 2.53, "[1-21]": 8.76}, "highest_hop": 4, "migration_barrier_eV": {"r²SCAN": 0.84, "PBEsol": 0.84, "RPBE": 0.75}}, "lowest_route_along_[1-21]": {"hops_in_a_repeat": 21, "repeat_A": {"[-101]": 2.53, "[1-21]": 8.76}, "highest_hop": 4, "migration_barrier_eV": {"r²SCAN": 0.84, "PBEsol": 0.84, "RPBE": 0.75}}}, {"defect": "Pd as an interstitial, or on a site beside an interstitial Cu atom", "not_calculated": "The learned potential put this defect's forms, and any routes that it found, over 1 eV above another's."}], "result": {"in the perfect crystal": {"carried_in_r²SCAN_by": "Pd in place of Cu, with one Cu vacancy", "activation_energy_eV": {"r²SCAN": 2.07, "PBEsol": 2.2, "RPBE": 1.82}}, "along [-101]": {"carried_in_r²SCAN_by": "Pd in place of Cu, with one Cu vacancy", "activation_energy_eV": {"r²SCAN": 1.66, "PBEsol": 1.76, "RPBE": 1.53}}, "along [1-21]": {"carried_in_r²SCAN_by": "Pd in place of Cu, with one Cu vacancy", "activation_energy_eV": {"r²SCAN": 1.66, "PBEsol": 1.76, "RPBE": 1.53}}, "segregation_energy_eV_negative_if_bound": {"r²SCAN": 0.02, "PBEsol": 0.02, "RPBE": -0.02}, "easiest_top_over_the_lowest_state_in_the_perfect_crystal_eV": {"r²SCAN": 1.68, "PBEsol": 1.78, "RPBE": 1.51}, "easiest_direction_less_the_perfect_crystal_eV": {"r²SCAN": -0.41, "PBEsol": -0.44, "RPBE": -0.29}, "agreement": "The methods agree on the sign. In r²SCAN, PBEsol and RPBE the activation energy is lower along the interface. They span 0.15 eV, or 34% of the largest.", "with_the_segregation_energy_counted": {"about": "That difference plus the segregation energy is the change in the activation energy of the flux of Pd, while it's dilute and in equilibrium with the perfect crystal. A strongly bound one soon fills its sites, and then gains less.", "easiest_direction_less_the_perfect_crystal_eV": {"r²SCAN": -0.39, "PBEsol": -0.42, "RPBE": -0.31}, "agreement": "The methods agree on the sign. In r²SCAN, PBEsol and RPBE that flux has a lower activation energy along the interface. They span 0.11 eV, or 26% of the largest."}, "log10_rates": {"about": "The common logarithm of (kT/h) exp(−E/kT), per second, with that activation energy as E. The prefactor is assumed, and entropies and correlation are left out, so it may be off by a few powers of ten.", "at_100_C": {"easiest direction": {"r²SCAN": -9.5, "PBEsol": -10.9, "RPBE": -7.8, "spread": 3.1}, "perfect crystal": {"r²SCAN": -15.1, "PBEsol": -16.8, "RPBE": -11.7, "spread": 5.1}}, "at_400_C": {"easiest direction": {"r²SCAN": 0.7, "PBEsol": -0.0, "RPBE": 1.7, "spread": 1.7}, "perfect crystal": {"r²SCAN": -2.4, "PBEsol": -3.3, "RPBE": -0.5, "spread": 2.8}}}}, "structures": {"of": "Pd in place of Cu, with one Cu vacancy, at the interface, relaxed in r²SCAN", "cell_A": [[-3.7923, 15.3264, 0.0], [-11.3769, -10.9474, 0.0], [0.0, 0.0, 23.3596]], "interface_at_z_A": 11.68, "symbols": "Ru Ru Ru Ru Ru Ru Ru Ru Ru Ru Ru Ru Ru Ru Ru Ru Ru Ru Ru Ru Ru Ru Ru Ru Ru Ru Ru Ru Ru Ru Ru Ru Ru Ru Ru Ru Cu Cu Cu Cu Cu Cu Cu Cu Cu Cu Cu Cu Cu Cu Cu Cu Cu Cu Cu Cu Cu Cu Cu Cu Cu Cu Cu Cu Cu Cu Cu Cu Cu Cu Cu Cu Cu Cu Cu Ru Ru Ru Ru Ru Ru Ru Ru Ru Ru Ru Ru Ru Ru Ru Ru Ru Ru Ru Ru Ru Ru Ru Ru Ru Ru Ru Ru Ru Ru Ru Ru Ru Ru Ru Ru Ru Ru Ru Ru Ru Ru Ru Ru Ru Ru Ru Ru Ru Ru Ru Ru Ru Ru Ru Ru Ru Ru Ru Ru Ru Ru Ru Ru Ru Ru Ru Ru Ru Ru Ru Ru Ru Ru Ru Ru Ru Ru Ru Ru Ru Ru Ru Ru Ru Ru Ru Ru Ru Ru Ru Ru Ru Ru Ru Ru Ru Ru Ru Ru Ru Ru Ru Ru Ru Ru Ru Ru Cu Cu Cu Cu Cu Cu Cu Cu Cu Cu Cu Cu Cu Cu Cu Cu Cu Cu Cu Cu Cu Cu Cu Cu Cu Cu Cu Cu Cu Cu Cu Cu Cu Cu Cu Cu Cu Cu Cu Cu Cu Cu Cu Cu Cu Cu Cu Cu Cu Cu Cu Cu Cu Cu Cu Cu Cu Cu Cu Cu Cu Cu Cu Cu Cu Cu Cu Cu Cu Cu Cu Cu Cu Cu Cu Cu Cu Cu Cu Cu Cu Cu Cu Cu Cu Cu Cu Cu Cu Cu Cu Cu Cu Cu Cu Cu Cu Cu Cu Cu Cu Cu Cu Cu Cu Cu Cu Cu Cu Cu Cu Cu Cu Cu Cu Cu Cu Cu Cu Cu Cu Cu Cu Cu Cu Cu Cu Cu Cu Cu Cu Cu Cu Cu Cu Cu Cu Cu Cu Cu Cu Cu Cu Cu Cu Cu Cu Cu Cu Cu Cu Cu Cu Cu Cu Cu Cu Cu Cu Cu Cu Cu Cu Cu Cu Cu Cu Cu Cu Cu Cu Cu Cu Cu Cu Cu Cu Cu Cu Cu Cu Cu Cu Cu Cu Cu Cu Cu Cu Cu Cu Cu Cu Cu Cu Cu Cu Cu Cu Cu Cu Cu Cu Cu Cu Cu Cu Cu Cu Cu Cu Cu Cu Cu Cu Cu Cu Cu Cu Cu Cu Cu Cu Cu Cu Cu Cu Cu Cu Cu Cu Cu Pd", "lowest_form_A": [[-15.15, 4.38, 19.22], [-3.14, 3.22, 19.2], [-2.56, 0.69, 19.21], [-8.22, 4.76, 19.21], [-5.67, 4.04, 19.2], [-5.11, 1.44, 19.2], [-10.78, 5.44, 19.21], [-7.6, 2.21, 19.21], [-6.98, -0.37, 19.22], [-12.61, 3.62, 19.21], [-10.09, 2.89, 19.21], [-9.49, 0.32, 19.22], [-6.3, 6.56, 19.22], [5.71, 5.42, 19.2], [6.29, 2.88, 19.21], [0.62, 6.95, 19.21], [3.18, 6.23, 19.2], [3.74, 3.63, 19.2], [-1.93, 7.63, 19.21], [1.25, 4.4, 19.21], [1.86, 1.82, 19.22], [-3.76, 5.81, 19.21], [-1.25, 5.08, 19.21], [-0.64, 2.51, 19.22], [-12.62, 13.13, 19.22], [-0.62, 11.98, 19.2], [-0.04, 9.44, 19.21], [-5.7, 13.52, 19.21], [-3.14, 12.8, 19.2], [-2.58, 10.2, 19.2], [-8.25, 14.2, 19.21], [-5.07, 10.97, 19.21], [-4.46, 8.39, 19.22], [-10.09, 12.38, 19.21], [-7.57, 11.64, 19.21], [-6.96, 9.08, 19.22], [-2.05, 1.56, 21.5], [-12.31, 1.55, 21.6], [-13.63, 3.63, 21.5], [-8.44, -0.75, 21.44], [-9.72, 1.51, 21.48], [-11.02, 3.68, 21.46], [-5.84, -0.76, 21.48], [-7.1, 1.33, 21.5], [-8.45, 3.56, 21.46], [-3.31, -0.72, 21.46], [-4.51, 1.46, 21.6], [-5.96, 3.51, 21.6], [-7.22, 5.77, 21.48], [6.8, 3.75, 21.5], [-3.46, 3.74, 21.6], [-4.78, 5.82, 21.5], [0.41, 1.44, 21.44], [-0.87, 3.7, 21.48], [-2.17, 5.87, 21.46], [3.01, 1.43, 21.48], [1.75, 3.52, 21.5], [0.4, 5.75, 21.46], [5.54, 1.46, 21.46], [4.34, 3.64, 21.6], [2.89, 5.7, 21.6], [1.63, 7.96, 21.48], [0.48, 10.32, 21.5], [-9.78, 10.31, 21.6], [-11.1, 12.38, 21.5], [-5.91, 8.01, 21.44], [-7.19, 10.26, 21.48], [-8.49, 12.44, 21.46], [-3.31, 8.0, 21.48], [-4.57, 10.09, 21.5], [-5.92, 12.32, 21.46], [-0.78, 8.03, 21.46], [-1.98, 10.21, 21.6], [-3.43, 12.26, 21.6], [-4.69, 14.53, 21.48], [-1.04, 1.08, 12.83], [-4.24, 4.38, 12.83], [-3.57, 1.83, 12.84], [-9.22, 5.84, 12.83], [-6.73, 5.07, 12.83], [-6.12, 2.51, 12.83], [-5.46, 0.01, 12.83], [-8.66, 3.24, 12.84], [-8.04, 0.7, 12.82], [-7.38, -1.82, 12.81], [-11.19, 4.05, 12.84], [-10.57, 1.46, 12.83], [-6.32, 6.55, 14.94], [-3.17, 3.27, 14.96], [-2.53, 0.72, 14.96], [-8.22, 4.73, 14.92], [-5.69, 4.0, 14.96], [-5.06, 1.46, 14.96], [-10.74, 5.47, 14.92], [-7.59, 2.17, 14.94], [-6.96, -0.38, 14.94], [-12.64, 3.64, 14.94], [-10.12, 2.9, 14.92], [-9.49, 0.35, 14.94], [-1.06, 1.08, 17.1], [-4.21, 4.37, 17.11], [-3.59, 1.8, 17.12], [-9.28, 5.82, 17.08], [-6.75, 5.1, 17.1], [-6.12, 2.55, 17.12], [-5.48, -0.02, 17.1], [-8.65, 3.28, 17.08], [-8.02, 0.72, 17.1], [-13.69, 4.73, 17.1], [-11.16, 4.0, 17.08], [-10.54, 1.44, 17.1], [7.81, 3.26, 12.81], [4.61, 6.57, 12.83], [5.29, 4.02, 12.83], [-0.37, 8.02, 12.83], [2.12, 7.25, 12.83], [2.73, 4.7, 12.83], [3.39, 2.2, 12.82], [0.19, 5.43, 12.84], [0.81, 2.89, 12.82], [1.48, 0.38, 12.83], [-2.34, 6.24, 12.84], [-1.73, 3.66, 12.83], [2.53, 8.74, 14.94], [5.68, 5.46, 14.96], [6.32, 2.91, 14.94], [0.63, 6.92, 14.92], [3.16, 6.18, 14.96], [3.79, 3.64, 14.96], [-1.9, 7.66, 14.93], [1.26, 4.36, 14.94], [1.89, 1.82, 14.95], [-3.8, 5.83, 14.94], [-1.28, 5.1, 14.92], [-0.64, 2.54, 14.95], [7.79, 3.27, 17.1], [4.64, 6.56, 17.11], [5.26, 3.99, 17.12], [-0.43, 8.01, 17.08], [2.1, 7.29, 17.1], [2.73, 4.74, 17.12], [3.36, 2.17, 17.1], [0.2, 5.47, 17.08], [0.83, 2.91, 17.1], [-4.85, 6.92, 17.1], [-2.32, 6.19, 17.08], [-1.69, 3.64, 17.1], [1.49, 9.83, 12.82], [-1.71, 13.14, 12.84], [-1.04, 10.58, 12.83], [-6.7, 14.61, 12.83], [-4.18, 13.83, 12.84], [-3.58, 11.27, 12.82], [-2.93, 8.77, 12.83], [-6.11, 12.03, 12.71], [-5.51, 9.46, 12.8], [-4.85, 6.94, 12.81], [-8.66, 12.82, 12.82], [-8.04, 10.23, 12.81], [-3.79, 15.31, 14.95], [-0.64, 12.02, 14.97], [-0.0, 9.48, 14.95], [-5.69, 13.48, 14.9], [-3.16, 12.75, 14.96], [-2.53, 10.21, 14.96], [-8.22, 14.23, 14.92], [-5.07, 10.94, 14.9], [-4.43, 8.39, 14.94], [-10.11, 12.39, 14.93], [-7.58, 11.67, 14.88], [-6.96, 9.12, 14.93], [1.47, 9.83, 17.1], [-1.68, 13.12, 17.12], [-1.06, 10.56, 17.12], [-6.75, 14.57, 17.08], [-4.22, 13.85, 17.1], [-3.6, 11.3, 17.11], [-2.96, 8.74, 17.1], [-6.12, 12.03, 17.07], [-5.49, 9.48, 17.09], [-11.16, 13.49, 17.1], [-8.63, 12.76, 17.07], [-8.01, 10.21, 17.09], [-0.84, 0.68, 0.18], [-10.98, 0.71, 0.23], [-12.25, 2.93, 0.24], [-7.17, -1.48, 0.18], [-8.46, 0.68, 0.18], [-9.73, 2.89, 0.19], [-10.95, 5.09, 0.2], [-5.89, 0.69, 0.23], [-7.21, 2.84, 0.23], [-8.44, 5.04, 0.19], [-3.34, 0.68, 0.24], [-4.65, 2.88, 0.28], [-5.93, 5.06, 0.22], [-14.76, 4.32, 2.27], [-9.72, -0.07, 2.26], [-10.99, 2.14, 2.28], [-12.24, 4.34, 2.28], [-7.19, -0.05, 2.27], [-8.47, 2.12, 2.27], [-9.72, 4.32, 2.26], [-4.65, -0.05, 2.28], [-5.93, 2.13, 2.3], [-7.19, 4.31, 2.28], [-2.11, -0.07, 2.27], [-3.39, 2.13, 2.3], [-4.66, 4.34, 2.3], [-11.0, 3.58, 4.34], [-5.93, -0.79, 4.35], [-7.21, 1.38, 4.34], [-8.47, 3.57, 4.33], [-3.4, -0.8, 4.34], [-4.68, 1.39, 4.35], [-5.93, 3.58, 4.35], [-7.19, 5.76, 4.34], [-2.14, 1.38, 4.34], [-12.25, 1.38, 4.36], [-13.51, 3.58, 4.35], [-8.46, -0.81, 4.34], [-9.73, 1.37, 4.33], [-9.74, 2.81, 6.38], [-11.0, 5.02, 6.39], [-5.96, 0.65, 6.42], [-7.21, 2.84, 6.4], [-8.47, 5.02, 6.38], [-3.43, 0.64, 6.4], [-4.68, 2.84, 6.42], [-5.92, 5.03, 6.4], [-0.91, 0.64, 6.39], [-11.0, 0.61, 6.41], [-12.26, 2.82, 6.42], [-7.19, -1.55, 6.43], [-8.48, 0.63, 6.41], [-8.46, 2.08, 8.44], [-9.74, 4.26, 8.4], [-4.74, -0.1, 8.47], [-5.95, 2.11, 8.48], [-7.18, 4.31, 8.43], [-2.24, -0.12, 8.47], [-3.45, 2.07, 8.49], [-4.66, 4.28, 8.49], [-9.74, -0.14, 8.5], [-10.98, 2.02, 8.45], [-12.23, 4.25, 8.48], [-7.22, -0.1, 8.51], [-7.31, 5.82, 10.52], [-12.23, 1.28, 10.6], [-9.59, 1.32, 10.53], [-13.53, 3.46, 10.61], [-6.01, -0.96, 10.56], [-10.94, 3.38, 10.47], [-3.58, -0.96, 10.48], [-7.14, 1.4, 10.55], [-4.73, 1.32, 10.58], [-8.42, 3.62, 10.42], [-2.23, 1.31, 10.57], [-5.93, 3.63, 10.56], [-8.47, -0.84, 10.6], [8.01, 2.87, 0.18], [-2.13, 2.9, 0.22], [-3.4, 5.12, 0.24], [1.67, 0.71, 0.18], [0.38, 2.87, 0.18], [-0.88, 5.08, 0.19], [-2.1, 7.28, 0.19], [2.95, 2.88, 0.22], [1.64, 5.03, 0.23], [0.41, 7.23, 0.19], [5.51, 2.87, 0.24], [4.2, 5.07, 0.28], [2.92, 7.25, 0.22], [-5.92, 6.52, 2.26], [-0.87, 2.12, 2.26], [-2.14, 4.33, 2.28], [-3.39, 6.54, 2.27], [1.65, 2.14, 2.26], [0.38, 4.31, 2.27], [-0.87, 6.51, 2.26], [4.2, 2.14, 2.28], [2.92, 4.32, 2.3], [1.66, 6.5, 2.28], [6.73, 2.12, 2.27], [5.46, 4.32, 2.3], [4.19, 6.52, 2.3], [-2.14, 5.77, 4.33], [2.91, 1.4, 4.34], [1.64, 3.57, 4.34], [0.39, 5.76, 4.32], [5.44, 1.38, 4.33], [4.18, 3.58, 4.35], [2.92, 5.77, 4.35], [1.67, 7.95, 4.34], [6.71, 3.56, 4.34], [-3.41, 3.58, 4.35], [-4.66, 5.78, 4.34], [0.38, 1.38, 4.33], [-0.88, 3.56, 4.33], [-0.89, 5.01, 6.38], [-2.16, 7.21, 6.38], [2.89, 2.84, 6.41], [1.64, 5.02, 6.4], [0.39, 7.21, 6.38], [5.42, 2.82, 6.4], [4.17, 5.02, 6.42], [2.93, 7.21, 6.41], [7.96, 2.82, 6.41], [-2.16, 2.82, 6.4], [-3.41, 5.02, 6.4], [1.65, 0.65, 6.4], [0.37, 2.82, 6.41], [0.38, 4.29, 8.44], [-0.9, 6.46, 8.4], [4.12, 2.09, 8.46], [2.9, 4.31, 8.48], [1.67, 6.5, 8.43], [6.66, 2.08, 8.45], [5.41, 4.25, 8.48], [4.2, 6.46, 8.49], [-5.93, 6.47, 8.5], [-0.93, 2.09, 8.49], [-2.15, 4.24, 8.44], [-3.42, 6.46, 8.47], [1.63, 2.12, 8.51], [1.54, 8.02, 10.52], [-3.36, 3.47, 10.58], [-0.75, 3.53, 10.53], [-4.68, 5.68, 10.57], [2.83, 1.23, 10.56], [-2.1, 5.59, 10.46], [5.28, 1.28, 10.46], [1.7, 3.6, 10.56], [4.11, 3.51, 10.58], [0.42, 5.82, 10.42], [6.61, 3.51, 10.56], [2.91, 5.82, 10.56], [0.36, 1.35, 10.63], [1.69, 9.44, 0.18], [-8.45, 9.47, 0.23], [-9.72, 11.69, 0.24], [-4.65, 7.28, 0.18], [-5.94, 9.44, 0.18], [-7.2, 11.65, 0.2], [-8.42, 13.85, 0.2], [-3.37, 9.45, 0.22], [-4.68, 11.6, 0.24], [-5.91, 13.8, 0.2], [-0.81, 9.44, 0.24], [-2.12, 11.64, 0.28], [-3.4, 13.81, 0.23], [-12.23, 13.08, 2.27], [-7.19, 8.69, 2.27], [-8.46, 10.9, 2.28], [-9.71, 13.1, 2.28], [-4.67, 8.71, 2.27], [-5.94, 10.88, 2.28], [-7.19, 13.08, 2.27], [-2.12, 8.71, 2.28], [-3.4, 10.89, 2.3], [-4.66, 13.07, 2.28], [0.42, 8.69, 2.27], [-0.86, 10.88, 2.3], [-2.13, 13.09, 2.3], [-8.46, 12.34, 4.34], [-3.41, 7.96, 4.34], [-4.68, 10.14, 4.35], [-5.93, 12.33, 4.34], [-0.87, 7.95, 4.33], [-2.14, 10.14, 4.35], [-3.4, 12.32, 4.36], [-4.66, 14.52, 4.34], [0.39, 10.13, 4.34], [-9.72, 10.14, 4.35], [-10.98, 12.34, 4.35], [-5.94, 7.95, 4.34], [-7.2, 10.14, 4.34], [-7.2, 11.57, 6.4], [-8.47, 13.78, 6.4], [-3.43, 9.41, 6.41], [-4.69, 11.58, 6.42], [-5.94, 13.77, 6.41], [-0.89, 9.39, 6.4], [-2.15, 11.58, 6.42], [-3.41, 13.75, 6.4], [1.65, 9.38, 6.42], [-8.47, 9.37, 6.41], [-9.72, 11.58, 6.41], [-4.68, 7.22, 6.42], [-5.95, 9.39, 6.42], [-5.95, 10.84, 8.48], [-7.22, 13.0, 8.44], [-2.2, 8.66, 8.45], [-3.43, 10.86, 8.49], [-4.74, 12.99, 8.51], [0.35, 8.65, 8.45], [-0.91, 10.81, 8.49], [-2.13, 12.98, 8.51], [-12.24, 13.03, 8.5], [-7.22, 8.62, 8.5], [-8.46, 10.78, 8.45], [-9.72, 13.0, 8.49], [-4.7, 8.67, 8.51], [-4.9, 14.48, 10.57], [-9.69, 10.04, 10.58], [-7.07, 10.05, 10.53], [-11.0, 12.25, 10.57], [-3.48, 7.81, 10.56], [-8.36, 12.12, 10.48], [-1.04, 7.87, 10.46], [-4.64, 10.2, 10.56], [-2.23, 10.1, 10.58], [0.3, 10.1, 10.56], [-3.48, 12.39, 10.57], [-5.94, 7.91, 10.59], [-14.82, 4.25, 8.53]], "top_of_the_easiest_route_A": [[-15.15, 4.38, 19.22], [-3.14, 3.22, 19.2], [-2.56, 0.69, 19.21], [-8.22, 4.76, 19.21], [-5.67, 4.04, 19.2], [-5.11, 1.44, 19.2], [-10.78, 5.44, 19.21], [-7.6, 2.21, 19.21], [-6.98, -0.37, 19.22], [-12.61, 3.62, 19.21], [-10.09, 2.89, 19.21], [-9.49, 0.32, 19.22], [-6.3, 6.56, 19.22], [5.71, 5.42, 19.2], [6.29, 2.88, 19.21], [0.62, 6.95, 19.21], [3.18, 6.23, 19.2], [3.74, 3.63, 19.2], [-1.93, 7.63, 19.21], [1.25, 4.4, 19.21], [1.86, 1.82, 19.22], [-3.76, 5.81, 19.21], [-1.25, 5.08, 19.21], [-0.64, 2.51, 19.22], [-12.62, 13.13, 19.22], [-0.62, 11.98, 19.2], [-0.04, 9.44, 19.21], [-5.7, 13.52, 19.21], [-3.14, 12.8, 19.2], [-2.58, 10.2, 19.2], [-8.25, 14.2, 19.21], [-5.07, 10.97, 19.21], [-4.46, 8.39, 19.22], [-10.09, 12.38, 19.21], [-7.57, 11.64, 19.21], [-6.96, 9.08, 19.22], [-2.05, 1.56, 21.5], [-12.31, 1.55, 21.6], [-13.63, 3.63, 21.5], [-8.44, -0.75, 21.44], [-9.72, 1.51, 21.48], [-11.02, 3.68, 21.46], [-5.84, -0.76, 21.48], [-7.1, 1.33, 21.5], [-8.45, 3.56, 21.46], [-3.31, -0.72, 21.46], [-4.51, 1.46, 21.6], [-5.96, 3.51, 21.6], [-7.22, 5.77, 21.48], [6.8, 3.75, 21.5], [-3.46, 3.74, 21.6], [-4.78, 5.82, 21.5], [0.41, 1.44, 21.44], [-0.87, 3.7, 21.48], [-2.17, 5.87, 21.46], [3.01, 1.43, 21.48], [1.75, 3.52, 21.5], [0.4, 5.75, 21.46], [5.54, 1.46, 21.46], [4.34, 3.64, 21.6], [2.89, 5.7, 21.6], [1.63, 7.96, 21.48], [0.48, 10.32, 21.5], [-9.78, 10.31, 21.6], [-11.1, 12.38, 21.5], [-5.91, 8.01, 21.44], [-7.19, 10.26, 21.48], [-8.49, 12.44, 21.46], [-3.31, 8.0, 21.48], [-4.57, 10.09, 21.5], [-5.92, 12.32, 21.46], [-0.78, 8.03, 21.46], [-1.98, 10.21, 21.6], [-3.43, 12.26, 21.6], [-4.69, 14.53, 21.48], [-1.04, 1.08, 12.83], [-4.24, 4.36, 12.83], [-3.57, 1.83, 12.83], [-9.25, 5.85, 12.84], [-6.74, 5.1, 12.77], [-6.12, 2.53, 12.82], [-5.48, 0.02, 12.83], [-8.67, 3.24, 12.76], [-8.04, 0.7, 12.81], [-7.38, -1.82, 12.81], [-11.21, 4.06, 12.83], [-10.57, 1.47, 12.82], [-6.33, 6.56, 14.94], [-3.18, 3.27, 14.96], [-2.54, 0.73, 14.95], [-8.22, 4.73, 14.89], [-5.71, 4.01, 14.93], [-5.07, 1.46, 14.95], [-10.75, 5.47, 14.92], [-7.6, 2.18, 14.92], [-6.97, -0.37, 14.94], [-12.65, 3.64, 14.94], [-10.13, 2.91, 14.9], [-9.5, 0.35, 14.94], [-1.06, 1.08, 17.1], [-4.22, 4.37, 17.11], [-3.6, 1.8, 17.12], [-9.28, 5.82, 17.08], [-6.76, 5.1, 17.1], [-6.13, 2.55, 17.11], [-5.49, -0.01, 17.1], [-8.65, 3.28, 17.07], [-8.02, 0.72, 17.09], [-13.7, 4.73, 17.1], [-11.16, 4.0, 17.08], [-10.54, 1.45, 17.1], [7.79, 3.32, 12.86], [4.6, 6.56, 12.83], [5.26, 4.02, 12.85], [-0.4, 8.03, 12.83], [2.1, 7.25, 12.83], [2.71, 4.7, 12.82], [3.38, 2.2, 12.83], [0.16, 5.44, 12.83], [0.81, 2.88, 12.81], [1.46, 0.37, 12.82], [-2.37, 6.24, 12.81], [-1.73, 3.66, 12.84], [2.52, 8.74, 14.94], [5.67, 5.47, 14.96], [6.31, 2.91, 14.95], [0.62, 6.92, 14.91], [3.15, 6.18, 14.95], [3.78, 3.65, 14.96], [-1.91, 7.66, 14.91], [1.25, 4.36, 14.93], [1.88, 1.82, 14.94], [-3.81, 5.83, 14.93], [-1.29, 5.1, 14.93], [-0.65, 2.54, 14.94], [7.78, 3.27, 17.11], [4.63, 6.56, 17.12], [5.25, 3.99, 17.12], [-0.43, 8.01, 17.08], [2.1, 7.29, 17.1], [2.72, 4.74, 17.11], [3.36, 2.17, 17.1], [0.2, 5.47, 17.08], [0.83, 2.91, 17.1], [-4.85, 6.92, 17.1], [-2.32, 6.19, 17.07], [-1.69, 3.64, 17.1], [1.5, 9.83, 12.81], [-1.72, 13.13, 12.84], [-1.04, 10.59, 12.83], [-6.72, 14.61, 12.84], [-4.21, 13.82, 12.84], [-3.61, 11.27, 12.83], [-2.96, 8.78, 12.82], [-6.15, 12.03, 12.84], [-5.51, 9.48, 12.84], [-4.86, 6.94, 12.79], [-8.68, 12.82, 12.81], [-8.04, 10.24, 12.82], [-3.8, 15.31, 14.94], [-0.65, 12.03, 14.96], [-0.01, 9.48, 14.94], [-5.7, 13.49, 14.92], [-3.16, 12.76, 14.96], [-2.54, 10.21, 14.96], [-8.23, 14.23, 14.92], [-5.07, 10.94, 14.93], [-4.44, 8.38, 14.94], [-10.13, 12.4, 14.94], [-7.61, 11.67, 14.93], [-6.97, 9.12, 14.96], [1.46, 9.83, 17.1], [-1.68, 13.12, 17.12], [-1.06, 10.56, 17.11], [-6.75, 14.58, 17.08], [-4.22, 13.86, 17.1], [-3.6, 11.31, 17.11], [-2.96, 8.74, 17.09], [-6.12, 12.04, 17.08], [-5.49, 9.48, 17.11], [-11.17, 13.49, 17.1], [-8.64, 12.76, 17.08], [-8.01, 10.21, 17.1], [-0.82, 0.67, 0.18], [-10.95, 0.71, 0.23], [-12.23, 2.92, 0.25], [-7.15, -1.48, 0.18], [-8.44, 0.68, 0.18], [-9.71, 2.88, 0.2], [-10.93, 5.08, 0.2], [-5.87, 0.68, 0.22], [-7.19, 2.83, 0.24], [-8.41, 5.04, 0.19], [-3.31, 0.67, 0.23], [-4.63, 2.87, 0.28], [-5.9, 5.05, 0.22], [-14.72, 4.31, 2.27], [-9.67, -0.08, 2.28], [-10.94, 2.13, 2.29], [-12.2, 4.33, 2.29], [-7.15, -0.06, 2.27], [-8.43, 2.11, 2.28], [-9.67, 4.31, 2.28], [-4.6, -0.07, 2.28], [-5.89, 2.11, 2.29], [-7.14, 4.3, 2.27], [-2.07, -0.08, 2.27], [-3.34, 2.11, 2.29], [-4.61, 4.32, 2.29], [-10.92, 3.56, 4.35], [-5.86, -0.82, 4.35], [-7.14, 1.36, 4.35], [-8.4, 3.55, 4.34], [-3.33, -0.83, 4.33], [-4.6, 1.36, 4.35], [-5.87, 3.54, 4.32], [-7.13, 5.73, 4.32], [-2.07, 1.36, 4.34], [-12.19, 1.37, 4.37], [-13.44, 3.57, 4.36], [-8.39, -0.82, 4.36], [-9.66, 1.36, 4.36], [-9.65, 2.8, 6.42], [-10.92, 5.0, 6.42], [-5.86, 0.62, 6.42], [-7.12, 2.8, 6.4], [-8.38, 4.99, 6.41], [-3.33, 0.61, 6.4], [-4.59, 2.79, 6.41], [-5.83, 4.96, 6.33], [-0.79, 0.6, 6.41], [-10.92, 0.6, 6.42], [-12.17, 2.81, 6.43], [-7.1, -1.56, 6.44], [-8.39, 0.62, 6.44], [-8.37, 2.12, 8.52], [-9.62, 4.26, 8.47], [-4.61, -0.14, 8.46], [-5.84, 2.08, 8.49], [-7.03, 4.26, 8.42], [-2.09, -0.16, 8.44], [-3.34, 2.02, 8.48], [-4.52, 4.22, 8.47], [-14.68, 4.25, 8.5], [-9.64, -0.14, 8.51], [-10.89, 2.03, 8.47], [-12.14, 4.24, 8.51], [-7.11, -0.09, 8.54], [-12.11, 1.3, 10.59], [-9.51, 1.28, 10.55], [-13.42, 3.47, 10.58], [-5.88, -0.98, 10.56], [-10.7, 3.37, 10.51], [-3.44, -1.04, 10.44], [-7.08, 1.5, 10.58], [-4.67, 1.26, 10.58], [-8.08, 4.39, 10.58], [-2.19, 1.21, 10.56], [-5.75, 3.67, 10.57], [-8.35, -0.83, 10.6], [8.03, 2.86, 0.18], [-2.1, 2.9, 0.22], [-3.38, 5.12, 0.24], [1.7, 0.71, 0.18], [0.41, 2.87, 0.18], [-0.86, 5.07, 0.19], [-2.08, 7.28, 0.19], [2.98, 2.87, 0.23], [1.66, 5.03, 0.24], [0.44, 7.23, 0.19], [5.53, 2.87, 0.24], [4.22, 5.07, 0.28], [2.95, 7.24, 0.23], [-5.87, 6.5, 2.25], [-0.82, 2.11, 2.27], [-2.09, 4.32, 2.28], [-3.34, 6.53, 2.26], [1.7, 2.13, 2.27], [0.42, 4.3, 2.27], [-0.82, 6.5, 2.26], [4.24, 2.13, 2.29], [2.96, 4.31, 2.31], [1.71, 6.49, 2.28], [6.78, 2.11, 2.27], [5.5, 4.31, 2.31], [4.24, 6.51, 2.31], [-2.07, 5.76, 4.32], [2.98, 1.38, 4.36], [1.7, 3.56, 4.35], [0.45, 5.75, 4.32], [5.51, 1.36, 4.35], [4.24, 3.56, 4.37], [2.99, 5.75, 4.36], [1.74, 7.94, 4.34], [6.77, 3.54, 4.35], [-3.34, 3.55, 4.34], [-4.59, 5.75, 4.31], [0.46, 1.37, 4.35], [-0.82, 3.55, 4.33], [-0.8, 4.99, 6.38], [-2.05, 7.2, 6.37], [2.97, 2.82, 6.41], [1.72, 5.01, 6.4], [0.48, 7.2, 6.37], [5.52, 2.78, 6.44], [4.26, 4.99, 6.43], [3.02, 7.2, 6.41], [8.04, 2.76, 6.4], [-2.07, 2.79, 6.41], [-3.31, 5.0, 6.39], [1.74, 0.62, 6.44], [0.45, 2.8, 6.42], [0.46, 4.27, 8.46], [-0.76, 6.45, 8.39], [4.18, 2.09, 8.44], [2.97, 4.3, 8.48], [1.78, 6.51, 8.42], [6.81, 1.98, 8.59], [5.5, 4.2, 8.5], [4.31, 6.44, 8.5], [-5.73, 6.36, 8.29], [-0.82, 2.02, 8.49], [-2.04, 4.2, 8.46], [-3.25, 6.43, 8.45], [1.68, 2.08, 8.5], [1.68, 8.05, 10.5], [-3.22, 3.39, 10.6], [-0.68, 3.44, 10.54], [-4.24, 5.58, 10.56], [2.79, 1.25, 10.56], [-1.83, 5.56, 10.48], [5.14, 1.34, 10.49], [1.72, 3.59, 10.55], [4.08, 3.55, 10.59], [0.6, 5.83, 10.43], [6.49, 3.39, 10.63], [3.03, 5.85, 10.57], [0.38, 1.28, 10.6], [1.71, 9.43, 0.18], [-8.43, 9.46, 0.23], [-9.7, 11.68, 0.24], [-4.62, 7.28, 0.18], [-5.91, 9.44, 0.18], [-7.18, 11.64, 0.2], [-8.4, 13.84, 0.19], [-3.34, 9.44, 0.22], [-4.66, 11.59, 0.24], [-5.88, 13.79, 0.19], [-0.78, 9.44, 0.23], [-2.1, 11.63, 0.28], [-3.37, 13.81, 0.23], [-12.18, 13.08, 2.27], [-7.15, 8.68, 2.26], [-8.42, 10.88, 2.28], [-9.66, 13.09, 2.28], [-4.62, 8.7, 2.26], [-5.9, 10.86, 2.27], [-7.14, 13.06, 2.26], [-2.07, 8.7, 2.27], [-3.36, 10.88, 2.3], [-4.61, 13.06, 2.28], [0.47, 8.68, 2.27], [-0.82, 10.88, 2.3], [-2.08, 13.08, 2.31], [-8.39, 12.31, 4.34], [-3.33, 7.95, 4.32], [-4.62, 10.12, 4.35], [-5.87, 12.3, 4.33], [-0.8, 7.95, 4.32], [-2.08, 10.13, 4.35], [-3.34, 12.31, 4.36], [-4.59, 14.5, 4.34], [0.46, 10.12, 4.35], [-9.66, 10.12, 4.36], [-10.91, 12.33, 4.36], [-5.87, 7.93, 4.33], [-7.14, 10.11, 4.34], [-7.12, 11.53, 6.39], [-8.38, 13.75, 6.4], [-3.35, 9.38, 6.41], [-4.61, 11.55, 6.41], [-5.85, 13.74, 6.38], [-0.81, 9.38, 6.4], [-2.08, 11.57, 6.43], [-3.32, 13.76, 6.41], [1.75, 9.38, 6.42], [-8.39, 9.33, 6.42], [-9.63, 11.56, 6.42], [-4.56, 7.2, 6.35], [-5.88, 9.34, 6.42], [-5.87, 10.73, 8.48], [-7.1, 12.93, 8.41], [-2.12, 8.65, 8.44], [-3.36, 10.82, 8.5], [-4.56, 13.01, 8.43], [0.45, 8.66, 8.44], [-0.83, 10.82, 8.49], [-2.04, 13.01, 8.49], [-12.12, 13.04, 8.5], [-7.13, 8.49, 8.5], [-8.35, 10.7, 8.47], [-9.59, 12.97, 8.51], [-4.63, 8.58, 8.53], [-4.68, 14.49, 10.49], [-9.61, 10.0, 10.6], [-6.95, 9.7, 10.58], [-10.84, 12.25, 10.57], [-3.4, 7.8, 10.54], [-8.17, 11.97, 10.53], [-0.91, 7.86, 10.42], [-4.51, 10.05, 10.57], [-2.11, 10.05, 10.57], [-5.72, 12.22, 10.42], [0.37, 10.1, 10.55], [-3.27, 12.34, 10.57], [-6.44, 6.76, 10.57]]}, "run_times": ["search for forms and paths on the learned potential PET-MAD, 7 runs (107 to 417 atoms): 3 to 4,101 s each on 8 vCPUs (AMD EPYC, Intel Xeon).", "search for forms and paths on the learned potential PET-MAD, 2 runs (416 to 418 atoms): 3,791 to 18,891 s each on 60 vCPUs (AMD EPYC).", "force constants on the learned potential PET-MAD, from which DFT's optimiser starts, 19 runs (416 to 417 atoms): 94 to 273 s each on 32 vCPUs (AMD EPYC, Intel Xeon).", "r²SCAN relaxations of forms, paths and saddles in the DFT code, 20 runs (416 to 417 atoms): 36 to 293 s each on one H100.", "search for forms and paths on the learned potential PET-MAD, 6 runs (416 to 417 atoms): 2 to 171 s each on 32 vCPUs (AMD EPYC, Intel Xeon).", "r²SCAN single point, with a search for lower electronic states, in the DFT code, 20 runs (107 to 417 atoms): 32 to 317 s each on one H100.", "PBEsol stresses of the perfect crystal, for its lattice, in the DFT code (1 atoms): 4 s on 16 vCPUs (AMD EPYC).", "PBEsol single point, with a search for lower electronic states, in the DFT code, 7 runs (416 to 417 atoms): 60 to 89 s each on one H100.", "RPBE stresses of the perfect crystal, for its lattice, in the DFT code (1 atoms): 5 s on 16 vCPUs (AMD EPYC).", "RPBE single point, with a search for lower electronic states, in the DFT code, 7 runs (416 to 417 atoms): 89 to 99 s each on one H100.", "r²SCAN relaxations of forms, paths and saddles in the DFT code, 8 runs (107 to 108 atoms): 165 to 440 s each on 8 vCPUs (AMD EPYC, AMD EPYC 9755).", "PBEsol single point, with a search for lower electronic states, in the DFT code, 5 runs (107 to 108 atoms): 311 to 649 s each on 8 vCPUs (AMD EPYC, AMD EPYC 9755).", "RPBE single point, with a search for lower electronic states, in the DFT code, 5 runs (107 to 108 atoms): 339 to 712 s each on 8 vCPUs (AMD EPYC, AMD EPYC 9755).", "r²SCAN single point, with a search for lower electronic states, in the DFT code (108 atoms): 371 s on 16 vCPUs (AMD EPYC)."]}